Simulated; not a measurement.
{"material": "Pca2₁ Bi₂MoO₆(100) on I-42m Ag₂ZnSnS₄(001)", "family": "junctions of semiconductors and insulators", "design": {"substrate": "Ag2ZnSnS4", "film": "Bi2MoO6", "fit": 1}, "method": "One abrupt interface between two stoichiometric slabs in vacuum, at 0 K, with the film strained to the substrate. Indices are on the axes of each space group's standard setting. Each crystal was relaxed beforehand in r²SCAN+rVV10 in VASP. The learned potential PET-MAD ranked its faces and endings, and with D3 chose the arrangement, and but for magnetic metals and some other magnets set the film's thinning and inner displacements and each slab's far face, which DFT holds as they are. r²SCAN+rVV10 in our DFT code (PAW, 480 eV, dipole correction) relaxed up to 6 Å on each side of the interface, and the same atoms of each slab alone, for up to three pairs of endings. The values are those of the pair with the highest work of separation less the cost of its two cuts, which is the potential's less what the bare slabs gain in DFT. Band edges are those of the unstrained bulk crystals in HSE06, plus any spin–orbit shift from r²SCAN in VASP, lined up by the atoms' potentials in each slab's middle, and followed to the interface along any field there.", "check_against_measurements": {"summary": "The valence offsets were compared with published measurements on 103 pairs, whatever face was measured, and the conduction offsets on 40, many of them derived from measured gaps. They were 0.91 and 0.93 eV off (root mean square). Half of the valence offsets were within 0.38 eV, but 19 missed by over 1 eV, and the worst by 3.9 eV. Sorted afterwards, those with a face that is said to be made neutral by a partly filled plane, or with a warning of a field, did no better than predicting no change, and those with a gap of over 6 eV were about 1.2 eV off. The work and the dipole are unchecked. About a fifth of the library was added after this comparison: most of its magnets, ordered alloys and semimetals, every crystal of over 24 atoms, and those with Pr, Nd or a noble gas.", "properties": {"valence offset": {"bar": "missed, with a mean error in a change of 0.92 eV, against a bar of 0.35 and 1.76 for predicting no change", "least_change_taken_as_resolved": "0.95 eV"}, "conduction offset": {"bar": "missed, with a mean error in a change of 0.70 eV, against a bar of 0.35 and 1.42 for predicting no change", "least_change_taken_as_resolved": "0.95 eV"}}}, "warnings": ["Only those faces of Bi₂MoO₆ that have small cells were tried, so it may have one of lower energy.", "Nothing tests how far the two crystals would react in time, or whether this interface could be grown. Other faces, endings or oxygen contents can give very different values."], "caution": "Some of these results are doubtful; see the notes after them.", "substrate": {"formula": "Ag2ZnSnS4", "space_group": "I-42m", "lattice_lengths_A": [5.451, 5.451, 12.152], "face": "(001)", "cells_in_the_ending": 1, "outer_planes_before_relaxing": "Ag, S₂ at 1.6 Å (the cut goes through a plane of Ag₂, and leaves it partly filled, with Ag)", "on_the_relaxed_bare_face": "each element's outermost atom lies at a depth of 0.0 Å for Ag, 0.4 Å for S, 1.8 Å for Zn and 1.9 Å for Sn", "hse06_gap_eV": 1.32, "r2scan_rvv10_gap_without_spin_orbit_coupling_eV": 0.64, "spin_orbit_coupling_included": true, "bare_ionisation_energy_eV": 5.62, "bare_electron_affinity_eV": 4.3}, "film": {"formula": "Bi2MoO6", "space_group": "Pca2_1", "lattice_lengths_A": [5.474, 16.184, 5.473], "face": "(100)", "cells_in_the_ending": 1, "outer_planes_before_relaxing": "O₃, O at 0.6 Å, Bi₂O₂ at 1.4 Å, Bi₂Mo₂ at 1.7 Å (the cut goes through a plane of O₆, and leaves it partly filled, with O₃)", "on_the_relaxed_bare_face": "each element's outermost atom lies at a depth of 0.0 Å for O, 0.9 Å for Bi and 1.3 Å for Mo", "note": "The lattice lengths are the unstrained crystal's, and the bare levels the strained film's.", "hse06_gap_eV": 3.05, "r2scan_rvv10_gap_without_spin_orbit_coupling_eV": 2.25, "spin_orbit_coupling_included": true, "bare_ionisation_energy_eV": 7.57, "bare_electron_affinity_eV": 4.52}, "fit": "1 cell of Bi₂MoO₆(100) on 3 of Ag₂ZnSnS₄(001), with [001] along [100], in 89.1 Å² and 222 atoms; the film is strained by +1.0% and −0.4% in the plane and +0.1% along its normal", "values": {"valence_offset_eV": -2.14, "conduction_offset_eV": -0.42, "work_of_separation_J_per_m2": 0.45, "shortest_distance_across_A": 2.19, "interface_dipole_eV": -0.19, "alignment": "staggered (type II), with the lower conduction edge in Bi₂MoO₆ and the higher valence edge in Ag₂ZnSnS₄"}, "standard_errors": {"valence_offset_eV": 0.1, "conduction_offset_eV": 0.1, "interface_dipole_eV": 0.01, "shortest_distance_across_A": 0.02}, "definitions": {"valence_offset_eV": "The film's valence edge less the substrate's.", "conduction_offset_eV": "The film's conduction edge less the substrate's.", "work_of_separation_J_per_m2": "The energy to part the interface into two relaxed slabs, with the film still strained.", "shortest_distance_across_A": "The shortest distance between an atom of the substrate and one of the film.", "interface_dipole_eV": "How far joining raises the film's levels against the substrate's, from where a common vacuum level puts them.", "standard_errors": "Rough allowances for tied endings, a field in a slab, charge in r²SCAN's bands or a semimetal's gap on the k-mesh. They aren't statistical, and leave out the method's own error."}, "search": ["the learned potential PET-MAD, with D3's dispersion, relaxed 48 placings of 3 pairs of endings, and has a work of separation of 0.51 J/m² for this one", "Ag₂ZnSnS₄ ends, before relaxing and in one cell of its face, in Ag, S₂ at 1.6 Å (the cut goes through a plane of Ag₂, and leaves it partly filled, with Ag)", "Bi₂MoO₆ ends, before relaxing and in one cell of its face, in O₃, O at 0.6 Å, Bi₂O₂ at 1.4 Å, Bi₂Mo₂ at 1.7 Å (the cut goes through a plane of O₆, and leaves it partly filled, with O₃)"], "other_endings": ["in the same DFT with Bi₂MoO₆ ending in another arrangement of the same planes, which ranks 0.00 J/m² behind: valence offset −2.33 eV, conduction offset −0.61 eV, dipole −0.21 eV and work of separation 0.45 J/m², with a bare ionisation energy of 7.74 eV for Bi₂MoO₆ and O–Ag nearest across (its joined cell's furthest atom, of O, moved 1.04 Å)", "in the same DFT with Bi₂MoO₆ ending in O, BiO at 0.8 Å, BiMoO at 1.2 Å, O₅ at 2.4 Å (the cut goes through a plane of O₄, and leaves it partly filled, with O), which ranks 0.05 J/m² behind: valence offset −1.33 eV, conduction offset +0.39 eV, dipole −0.13 eV and work of separation 0.30 J/m², with a bare ionisation energy of 6.82 eV for Bi₂MoO₆ and O–Ag nearest across (its joined cell's furthest atom, of Ag, moved 1.04 Å)", "another pair of endings ties with the first, in this ranking or in the potential's alone, so its values could have come first"], "bonding": "shortest distance across 2.19 Å (O–Ag, the film's atom first); contacts within 1.17 times their covalent radii and 0.7 Å of both atoms' shortest: O–Ag 2.2 per nm² at 2.19–2.30 Å", "structure": {"cell_A": [[5.451, 0.0, 0.0], [0.0, 16.352, 0.0], [0.0, 0.0, 57.6]], "symbols": "Ag S S Zn Sn S S Ag Ag S S Zn Sn S S Ag Ag S S Zn Sn S S Ag Ag S S Zn Sn S S Ag Ag S S Zn Sn S S Ag Ag S S Zn Sn S S Ag Ag S S Zn Sn S S Ag Ag S S Zn Sn S S Ag Ag S S Zn Sn S S Ag Ag S S Zn Sn S S Ag Ag S S Zn Sn S S Ag Ag S S Zn Sn S S Ag O O O O O O Bi Bi Mo Mo Bi Bi O O O O O O O O O O O O Bi Bi Mo Mo Bi Bi O O O O O O O O O O O O Bi Bi Mo Mo Bi Bi O O O O O O O O O O O O Bi Bi Mo Mo Bi Bi O O O O O O O O O O O O Bi Bi Mo Mo Bi Bi O O O O O O O O O O O O Bi Bi Mo Mo Bi Bi O O O O O O O O O O O O Bi Bi Mo Mo Bi Bi O O O O O O", "substrate_atoms": 96, "positions_from_the_learned_potential_A": [[2.72, 0.0, 7.28], [1.13, 1.62, 7.69], [4.31, 3.84, 7.69], [2.72, 2.73, 9.08], [5.45, 0.0, 9.14], [4.03, 1.4, 10.53], [1.42, 4.07, 10.52], [0.0, 2.73, 12.17], [2.73, 0.0, 12.17], [4.12, 4.12, 13.81], [1.33, 1.33, 13.81], [0.0, 0.0, 15.2], [2.73, 2.73, 15.2], [1.33, 4.12, 16.6], [4.12, 1.33, 16.6], [2.73, 0.0, 18.24], [0.0, 2.73, 18.24], [1.4, 1.4, 19.88], [4.05, 4.05, 19.88], [2.73, 2.73, 21.28], [0.0, 0.0, 21.28], [4.05, 1.4, 22.68], [1.4, 4.05, 22.68], [0.0, 2.73, 24.32], [2.73, 0.0, 24.32], [4.16, 4.15, 25.93], [1.29, 1.31, 25.92], [5.44, 0.0, 27.41], [2.74, 2.71, 27.28], [1.53, 4.2, 28.71], [3.9, 1.18, 28.7], [0.4, 2.33, 29.7], [2.72, 5.46, 7.28], [1.13, 7.08, 7.69], [4.31, 9.29, 7.69], [2.72, 8.18, 9.08], [5.45, 5.45, 9.14], [4.03, 6.85, 10.53], [1.42, 9.52, 10.52], [0.0, 8.18, 12.17], [2.73, 5.45, 12.17], [4.12, 9.57, 13.81], [1.33, 6.78, 13.81], [0.0, 5.45, 15.2], [2.73, 8.18, 15.2], [1.33, 9.57, 16.6], [4.12, 6.78, 16.6], [2.73, 5.45, 18.24], [0.0, 8.18, 18.24], [1.4, 6.85, 19.88], [4.05, 9.5, 19.88], [2.73, 8.18, 21.28], [0.0, 5.45, 21.28], [4.05, 6.85, 22.68], [1.4, 9.5, 22.68], [0.0, 8.18, 24.32], [2.73, 5.45, 24.32], [4.11, 9.53, 25.92], [1.31, 6.78, 26.0], [0.01, 5.41, 27.43], [2.7, 8.22, 27.39], [1.39, 9.73, 28.69], [3.94, 6.65, 28.84], [0.24, 7.8, 29.95], [2.72, 10.91, 7.28], [1.13, 12.53, 7.69], [4.31, 14.74, 7.69], [2.72, 13.63, 9.08], [5.45, 10.91, 9.14], [4.03, 12.3, 10.53], [1.42, 14.97, 10.52], [0.0, 13.63, 12.17], [2.73, 10.9, 12.17], [4.12, 15.02, 13.81], [1.33, 12.23, 13.81], [0.0, 10.9, 15.2], [2.73, 13.63, 15.2], [1.33, 15.02, 16.6], [4.12, 12.23, 16.6], [2.73, 10.9, 18.24], [0.0, 13.63, 18.24], [1.4, 12.3, 19.88], [4.05, 14.96, 19.88], [2.73, 13.63, 21.28], [0.0, 10.9, 21.28], [4.05, 12.3, 22.68], [1.4, 14.96, 22.68], [0.0, 13.63, 24.32], [2.73, 10.9, 24.32], [4.13, 14.99, 25.97], [1.31, 12.26, 25.94], [5.41, 10.9, 27.31], [2.72, 13.61, 27.39], [1.56, 15.23, 28.81], [3.89, 11.97, 28.74], [5.39, 13.64, 29.45], [2.55, 12.84, 50.32], [2.06, 0.54, 50.24], [4.7, 8.74, 50.25], [5.01, 4.79, 49.84], [1.88, 3.31, 49.86], [4.95, 11.57, 49.62], [3.39, 1.82, 49.37], [0.76, 9.85, 49.43], [3.67, 12.73, 49.04], [1.0, 4.6, 48.93], [4.01, 7.34, 48.75], [1.27, 15.55, 48.77], [1.61, 6.29, 48.79], [4.1, 14.44, 48.7], [2.67, 12.03, 47.72], [3.07, 4.11, 47.7], [2.69, 0.56, 47.66], [0.04, 8.74, 47.68], [2.77, 8.67, 47.55], [5.44, 0.49, 47.6], [0.39, 4.03, 47.35], [5.35, 12.45, 47.17], [1.75, 14.43, 46.71], [4.53, 6.24, 46.67], [3.93, 15.63, 46.34], [1.27, 7.49, 46.29], [3.96, 4.51, 46.25], [1.27, 12.71, 46.14], [3.86, 10.01, 46.09], [1.11, 1.79, 46.07], [1.72, 10.93, 45.7], [4.37, 2.78, 45.71], [2.65, 4.91, 45.13], [3.19, 13.06, 45.05], [2.69, 0.46, 44.91], [0.02, 8.65, 44.9], [2.75, 8.64, 44.78], [5.4, 0.48, 44.77], [0.44, 13.06, 44.6], [5.34, 4.88, 44.49], [1.66, 2.82, 43.87], [4.49, 10.98, 43.79], [3.89, 1.75, 43.57], [1.23, 9.92, 43.56], [3.98, 12.74, 43.51], [1.26, 4.57, 43.41], [3.96, 7.38, 43.35], [1.16, 15.56, 43.34], [1.77, 6.33, 43.12], [4.38, 14.49, 43.04], [2.62, 12.43, 42.42], [3.18, 4.25, 42.32], [2.68, 0.48, 42.14], [0.03, 8.67, 42.13], [2.75, 8.67, 42.04], [5.4, 0.48, 42.03], [0.45, 4.25, 41.86], [5.34, 12.43, 41.75], [1.66, 14.49, 41.13], [4.49, 6.33, 41.06], [3.89, 15.56, 40.83], [1.23, 7.38, 40.82], [3.98, 4.57, 40.77], [1.25, 12.74, 40.67], [3.96, 9.92, 40.62], [1.17, 1.75, 40.6], [1.76, 10.98, 40.38], [4.39, 2.82, 40.3], [2.62, 4.88, 39.69], [3.17, 13.06, 39.58], [2.67, 0.47, 39.4], [0.03, 8.64, 39.4], [2.75, 8.64, 39.3], [5.4, 0.48, 39.29], [0.44, 13.06, 39.12], [5.34, 4.88, 39.01], [1.66, 2.82, 38.39], [4.49, 10.98, 38.32], [3.89, 1.75, 38.09], [1.23, 9.92, 38.08], [3.98, 12.74, 38.03], [1.26, 4.57, 37.93], [3.96, 7.38, 37.87], [1.16, 15.56, 37.86], [1.77, 6.33, 37.64], [4.38, 14.49, 37.56], [2.62, 12.43, 36.95], [3.18, 4.25, 36.84], [2.67, 0.52, 36.61], [0.01, 8.71, 36.63], [2.76, 8.67, 36.52], [5.4, 0.5, 36.56], [0.45, 4.21, 36.37], [5.37, 12.4, 36.3], [1.63, 14.53, 35.72], [4.49, 6.38, 35.78], [3.85, 15.47, 35.39], [1.18, 7.36, 35.35], [4.03, 4.64, 35.32], [1.24, 12.78, 35.2], [4.01, 9.86, 35.15], [1.22, 1.64, 35.16], [1.79, 11.04, 34.76], [4.45, 2.93, 34.59], [2.77, 5.08, 34.19], [3.14, 13.25, 34.12], [2.64, 0.38, 33.81], [0.06, 8.69, 33.89], [2.8, 8.62, 33.77], [5.35, 0.34, 33.87], [0.37, 13.19, 33.73], [0.09, 5.35, 33.82], [1.59, 2.88, 32.95], [4.39, 11.15, 32.53], [4.03, 1.72, 32.67], [1.33, 9.95, 32.71], [3.76, 12.83, 32.5], [0.92, 4.46, 32.51], [3.41, 7.16, 32.12], [0.97, 15.53, 32.3], [2.05, 5.51, 31.59], [4.59, 14.27, 31.71], [2.31, 12.69, 31.59], [1.82, 8.24, 31.39], [0.11, 0.77, 31.3], [5.03, 4.07, 31.47]], "relaxed_positions_A": [[2.72, 0.0, 7.28], [1.13, 1.62, 7.69], [4.31, 3.84, 7.69], [2.72, 2.73, 9.08], [5.45, 0.0, 9.14], [4.03, 1.4, 10.53], [1.42, 4.07, 10.52], [0.0, 2.73, 12.17], [2.73, 0.0, 12.17], [4.12, 4.12, 13.81], [1.33, 1.33, 13.81], [0.0, 0.0, 15.2], [2.73, 2.73, 15.2], [1.33, 4.12, 16.6], [4.12, 1.33, 16.6], [2.73, 0.0, 18.24], [0.0, 2.73, 18.24], [1.4, 1.4, 19.88], [4.05, 4.05, 19.88], [2.73, 2.73, 21.28], [0.0, 0.0, 21.28], [4.05, 1.4, 22.68], [1.4, 4.05, 22.68], [0.0, 2.73, 24.32], [2.73, 0.0, 24.32], [4.17, 4.16, 25.94], [1.29, 1.31, 25.93], [5.43, 0.03, 27.43], [2.74, 2.72, 27.27], [1.56, 4.25, 28.72], [3.89, 1.21, 28.73], [0.42, 2.37, 29.64], [2.72, 5.46, 7.28], [1.13, 7.08, 7.69], [4.31, 9.29, 7.69], [2.72, 8.18, 9.08], [5.45, 5.45, 9.14], [4.03, 6.85, 10.53], [1.42, 9.52, 10.52], [0.0, 8.18, 12.17], [2.73, 5.45, 12.17], [4.12, 9.57, 13.81], [1.33, 6.78, 13.81], [0.0, 5.45, 15.2], [2.73, 8.18, 15.2], [1.33, 9.57, 16.6], [4.12, 6.78, 16.6], [2.73, 5.45, 18.24], [0.0, 8.18, 18.24], [1.4, 6.85, 19.88], [4.05, 9.5, 19.88], [2.73, 8.18, 21.28], [0.0, 5.45, 21.28], [4.05, 6.85, 22.68], [1.4, 9.5, 22.68], [0.0, 8.18, 24.32], [2.73, 5.45, 24.32], [4.12, 9.55, 25.93], [1.31, 6.8, 26.01], [0.02, 5.41, 27.43], [2.7, 8.24, 27.38], [1.38, 9.74, 28.72], [3.91, 6.66, 28.87], [0.22, 7.82, 29.9], [2.72, 10.91, 7.28], [1.13, 12.53, 7.69], [4.31, 14.74, 7.69], [2.72, 13.63, 9.08], [5.45, 10.91, 9.14], [4.03, 12.3, 10.53], [1.42, 14.97, 10.52], [0.0, 13.63, 12.17], [2.73, 10.9, 12.17], [4.12, 15.02, 13.81], [1.33, 12.23, 13.81], [0.0, 10.9, 15.2], [2.73, 13.63, 15.2], [1.33, 15.02, 16.6], [4.12, 12.23, 16.6], [2.73, 10.9, 18.24], [0.0, 13.63, 18.24], [1.4, 12.3, 19.88], [4.05, 14.96, 19.88], [2.73, 13.63, 21.28], [0.0, 10.9, 21.28], [4.05, 12.3, 22.68], [1.4, 14.96, 22.68], [0.0, 13.63, 24.32], [2.73, 10.9, 24.32], [4.15, 15.0, 26.0], [1.32, 12.27, 25.96], [5.41, 10.93, 27.33], [2.73, 13.63, 27.4], [1.56, 15.24, 28.85], [3.87, 11.97, 28.78], [5.44, 13.6, 29.45], [2.58, 12.82, 50.29], [2.09, 0.52, 50.21], [4.73, 8.72, 50.22], [5.04, 4.77, 49.81], [1.91, 3.29, 49.83], [4.98, 11.55, 49.59], [3.42, 1.8, 49.34], [0.79, 9.83, 49.4], [3.7, 12.71, 49.01], [1.03, 4.58, 48.9], [4.04, 7.33, 48.72], [1.3, 15.53, 48.74], [1.64, 6.27, 48.76], [4.13, 14.42, 48.67], [2.7, 12.01, 47.69], [3.1, 4.09, 47.67], [2.72, 0.55, 47.63], [0.07, 8.72, 47.64], [2.8, 8.65, 47.52], [5.47, 0.47, 47.57], [0.42, 4.01, 47.32], [5.38, 12.43, 47.14], [1.78, 14.42, 46.68], [4.56, 6.23, 46.64], [3.96, 15.61, 46.31], [1.3, 7.48, 46.26], [3.99, 4.49, 46.22], [1.3, 12.69, 46.11], [3.89, 10.0, 46.06], [1.14, 1.78, 46.04], [1.75, 10.91, 45.67], [4.4, 2.76, 45.68], [2.68, 4.89, 45.1], [3.22, 13.04, 45.02], [2.72, 0.44, 44.88], [0.05, 8.63, 44.87], [2.78, 8.62, 44.75], [5.43, 0.46, 44.74], [0.47, 13.04, 44.57], [5.37, 4.86, 44.46], [1.69, 2.8, 43.84], [4.52, 10.96, 43.76], [3.92, 1.73, 43.54], [1.26, 9.91, 43.53], [4.01, 12.72, 43.48], [1.29, 4.55, 43.38], [3.99, 7.37, 43.32], [1.19, 15.54, 43.31], [1.8, 6.32, 43.09], [4.41, 14.47, 43.01], [2.65, 12.41, 42.39], [3.21, 4.23, 42.29], [2.71, 0.47, 42.11], [0.06, 8.66, 42.1], [2.78, 8.65, 42.01], [5.43, 0.46, 42.0], [0.48, 4.23, 41.83], [5.37, 12.41, 41.72], [1.69, 14.47, 41.1], [4.52, 6.32, 41.03], [3.92, 15.54, 40.8], [1.26, 7.37, 40.79], [4.01, 4.55, 40.74], [1.28, 12.72, 40.64], [3.99, 9.91, 40.59], [1.2, 1.73, 40.57], [1.79, 10.96, 40.35], [4.42, 2.8, 40.27], [2.65, 4.86, 39.66], [3.2, 13.04, 39.55], [2.7, 0.45, 39.37], [0.06, 8.62, 39.37], [2.78, 8.62, 39.27], [5.43, 0.46, 39.26], [0.47, 13.04, 39.09], [5.37, 4.86, 38.98], [1.69, 2.8, 38.36], [4.52, 10.96, 38.29], [3.92, 1.73, 38.06], [1.26, 9.91, 38.05], [4.01, 12.72, 38.0], [1.29, 4.55, 37.9], [3.99, 7.37, 37.84], [1.19, 15.54, 37.83], [1.8, 6.32, 37.61], [4.41, 14.47, 37.53], [2.65, 12.41, 36.92], [3.21, 4.23, 36.81], [2.69, 0.49, 36.6], [0.03, 8.7, 36.61], [2.79, 8.66, 36.51], [5.42, 0.48, 36.54], [0.47, 4.2, 36.36], [5.39, 12.39, 36.29], [1.64, 14.52, 35.69], [4.5, 6.38, 35.75], [3.87, 15.47, 35.34], [1.19, 7.36, 35.3], [4.05, 4.64, 35.28], [1.26, 12.77, 35.17], [4.01, 9.85, 35.11], [1.24, 1.62, 35.11], [1.8, 11.01, 34.76], [4.47, 2.93, 34.55], [2.76, 5.06, 34.17], [3.16, 13.2, 34.13], [2.66, 0.37, 33.81], [0.07, 8.68, 33.85], [2.82, 8.62, 33.73], [5.37, 0.34, 33.83], [0.39, 13.14, 33.71], [0.1, 5.34, 33.8], [1.57, 2.85, 32.93], [4.38, 11.14, 32.5], [4.04, 1.71, 32.61], [1.34, 9.93, 32.67], [3.76, 12.82, 32.48], [0.91, 4.43, 32.48], [3.41, 7.12, 32.03], [0.96, 15.52, 32.21], [2.02, 5.49, 31.56], [4.55, 14.33, 31.78], [2.29, 12.72, 31.6], [1.8, 8.21, 31.38], [0.11, 0.77, 31.27], [4.99, 4.04, 31.48]], "largest_force_eV_per_A": 0.078}, "notes_on_the_results": {"known_limit": "Our DFT code often warns that a k-mesh, which is shifted off Γ, lacks the crystal's symmetry. For 107 bulk crystals with that warning, the HSE06 gaps were within 0.1 eV of VASP's. Its effect on the slabs is untested. ", "warnings": ["Ag₂ZnSnS₄'s bare levels, and so the dipole, are those of its partly filled plane, and may be far from a real surface's. So may the line-up, where the crystals hardly bond.", "Bi₂MoO₆'s bare levels, and so the dipole, are those of its partly filled plane, and may be far from a real surface's. So may the line-up, where the crystals hardly bond."]}, "run_times": ["structure search with the learned potential PET-MAD and D3 (222 atoms): 1,421 s on 16 vCPUs (AMD EPYC).", "r²SCAN+rVV10 potentials and edges of a bulk crystal in our DFT code, 2 runs (8 to 36 atoms): 5 to 11 s each on 16 vCPUs (AMD EPYC).", "HSE06 band edges of a bulk crystal in our DFT code (8 atoms): 12 s on 16 vCPUs (AMD EPYC).", "HSE06 band edges of a bulk crystal in our DFT code (36 atoms): 47 s on 60 vCPUs (AMD EPYC).", "r²SCAN+rVV10 relaxation of a slab in our DFT code, 7 runs (96 to 222 atoms): 130 to 1,925 s each on 16 vCPUs (AMD EPYC, Intel Xeon).", "r²SCAN+rVV10 single point of a slab in our DFT code, 7 runs (96 to 222 atoms): 100 to 498 s each on 16 vCPUs (AMD EPYC, Intel Xeon)."]}